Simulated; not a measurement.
{"series": "Adsorption of compounds of W on β-Si₃N₄(0001) with 6.0 OH and 6.0 NH per nm²", "what_changes": "the ligands", "about": "These values are gathered from the members' own records, and the series may have further members that aren't given here. A pair of members is compared in the methods that have both. The methods disagree on it if two put it in opposite orders, each by more than any stated margin, and it's otherwise too close to tell if one is within that margin. Signs are counted likewise. A percentage is null where the mean size is within the margin. Agreement between methods doesn't show that they're right.", "quantities": [{"quantity": "adsorption energy, in eV", "methods_and_checks": ["Plane-wave PAW DFT, with one adsorbate in a periodic slab's cell. A learned potential proposed the poses, r²SCAN+rVV10 relaxed the best, and the other functionals took its lowest structure, which they relaxed again on metals and left as it was elsewhere, so another form may be lower in them. Each value is for the lowest structure found in which the adsorbate stays whole, counted from the clean slab and the free adsorbate, and is negative for binding. A member that reacted in every start, or in effect in its lowest structure, is missing. Reactions weren't searched for and no barrier was calculated, so a member with no remark on a lower product may be only metastable too. Members can also differ in their cell, as each one's coverage shows, and unlike surfaces in their slab's thickness and in how fully they're ended."], "members": [{"member": "WCl5", "note": "0.7 per nm²; W bonded to the surface's O at 1.91 Å, hydrogen-bonded, with 1 O–H bond of the slab opened; counted from a metastable form of the clean slab; its class is unchecked against measurements", "r²SCAN+rVV10": -1.71, "rev-vdW-DF2": -1.41, "RPBE-D3": -1.38, "HSE06-D3": -1.86, "ωB97M-V": -1.86}, {"member": "WF6", "note": "0.7 per nm²; W bonded to the surface's O at 1.96 Å, hydrogen-bonded, with 1 O–H bond of the slab opened; counted from a metastable form of the clean slab; its class is unchecked against measurements", "r²SCAN+rVV10": -0.71, "rev-vdW-DF2": -0.37, "RPBE-D3": -0.15, "HSE06-D3": -0.6, "ωB97M-V": -0.71}, {"member": "W(CO)6", "note": "0.7 per nm²; no bond to the surface; counted from a metastable form of the clean slab; its class is unchecked against measurements", "r²SCAN+rVV10": -0.66, "rev-vdW-DF2": -0.5, "RPBE-D3": -0.56, "HSE06-D3": -0.69, "ωB97M-V": -0.71}, {"member": "W(NtBu)2(NMe2)2", "note": "0.7 per nm²; hydrogen-bonded; counted from a metastable form of the clean slab; its class is unchecked against measurements", "r²SCAN+rVV10": -1.06, "rev-vdW-DF2": -0.88, "RPBE-D3": -0.99, "HSE06-D3": -1.09, "ωB97M-V": -1.04}], "agreement": {"margin": 0.05, "all methods": {"on_each_member's_sign": {"agree": 4, "disagree": 0}, "on_each_pair's_order": {"agree": 5, "disagree": 0, "too_close_to_tell": 1}}, "rev-vdW-DF2 against r²SCAN+rVV10": {"on_each_member's_sign": {"agree": 4, "disagree": 0}, "on_each_pair's_order": {"agree": 5, "disagree": 0, "too_close_to_tell": 1}, "mean_difference": 0.245, "mean_absolute_difference_as_percent_of_the_mean_size": 23.7, "mean_absolute_difference_in_changes_between_members_as_percent_of_their_mean_size": 18.9}, "RPBE-D3 against r²SCAN+rVV10": {"on_each_member's_sign": {"agree": 4, "disagree": 0}, "on_each_pair's_order": {"agree": 5, "disagree": 0, "too_close_to_tell": 1}, "mean_difference": 0.265, "mean_absolute_difference_as_percent_of_the_mean_size": 25.6, "mean_absolute_difference_in_changes_between_members_as_percent_of_their_mean_size": 48.6}, "HSE06-D3 against r²SCAN+rVV10": {"on_each_member's_sign": {"agree": 4, "disagree": 0}, "on_each_pair's_order": {"agree": 5, "disagree": 0, "too_close_to_tell": 1}, "mean_difference": -0.025, "mean_absolute_difference_as_percent_of_the_mean_size": 7.7, "mean_absolute_difference_in_changes_between_members_as_percent_of_their_mean_size": 22.3}, "ωB97M-V against r²SCAN+rVV10": {"on_each_member's_sign": {"agree": 4, "disagree": 0}, "on_each_pair's_order": {"agree": 5, "disagree": 0, "too_close_to_tell": 1}, "mean_difference": -0.045, "mean_absolute_difference_as_percent_of_the_mean_size": 5.3, "mean_absolute_difference_in_changes_between_members_as_percent_of_their_mean_size": 16.0}}}]}